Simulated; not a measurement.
{"property": "nucleation of a metal on a surface: a small cluster, flat against heaped", "metal": "Mg", "atoms": 5, "substrate": "β-Si₃N₄(10-10) with 4.5 NH₂ and 4.5 NH per nm²", "series": ["Mg clusters on β-Si₃N₄(10-10) with 4.5 NH₂ and 4.5 NH per nm², by the number of atoms", "Clusters of 5 atoms on β-Si₃N₄(10-10) with 4.5 NH₂ and 4.5 NH per nm², by the metal", "Clusters of 5 Mg atoms, by the substrate"], "slab": "The slab was cut from the bulk crystal, with six planes of Si. Its lowest layers are held at the bulk's places, and their cut bonds are capped with H. Its top was annealed with the learned potential PET-MAD-S 1.6, and r²SCAN+rVV10 then chose among several forms. Its cell has 120 atoms.", "method": "Plane-wave PAW DFT, with a dipole correction, a 2×2 k-mesh and 0.03 eV of Gaussian smearing, from which the energies are extrapolated to none. r²SCAN+rVV10 (cutoff 510 eV) chose the structures. PBEsol (510 eV) and rev-vdW-DF2 (510 eV) relaxed those again wherever they give a value, with no wider search. All are on r²SCAN+rVV10's lattice. In the DFT code each final energy had a search for lower electronic states with collinear spins, which doesn't try every magnetic order. There is no spin–orbit, zero-point or thermal term, and no vibrations were calculated. The free atom is in each method's lowest state, which needn't be the real atom's.", "search": "The learned potentials PET-MAD-S v1.6.0 and PET-OMat-S v1.0.0 (with D3) and a third one relaxed 486 random, grown and altered starts, and any that split or came within 4.3 Å of its periodic image was dropped. r²SCAN+rVV10 at 450 eV on a 1×1 k-mesh shifted off Γ began to relax 14 of their low structures, and went on with 5, of which 2 had the full settings. A potential also chose some of the relaxations' steps, but every structure here ends on DFT's own forces (at most 0.06 eV/Å, or 0.08 in the other relaxed methods).", "definitions": "A cluster is heaped if an atom sits on top of others, or stands over 1.2 Å above one and clearly further from the slab, so an upright one counts. Any other is called flat, and can be tilted, puckered or even three-dimensional. Either may be a saddle. One under which a bond of the slab has parted counts apart, as reacted. Reactions, alloying and defects weren't searched for. But for their difference, the energies are of the lower of flat and heaped, and a positive binding is a gain.", "known_errors": "This method missed our own marks against measurements. In r²SCAN+rVV10, dimers' binding on metals had a median error of 47% (0.09 eV; always guessing the measured median gives 34%), too strong in 6 of 14, with the right sign in 10 of 11 changes over 0.1 eV. Lone atoms' binding, nearly all on metals, had a median error of 26% (0.53 eV; always guessing the measured median gives 15%), too strong in 21 of 26, with the right sign in 48 of 62 changes over 0.1 eV. Whether the flat cluster of six is the lower gave the observed wetting in 50 of 59 pairs, and wrongly said 'wets' in 9 and 'does not wet' in 0, while guessing that metals alone are wetted gets 50. No nitride, silica or passivated face was among these. A search of twice the effort from another seed, on 25 random pairs of this sort, ended over 0.1 eV lower for 8 of 129 structures and as much higher for 1 (by at most 1.2 eV, or 11% of that one's binding against free atoms). It found 6 forms that the first hadn't, and missed 3. With a denser mesh (and a metal one layer thicker) or a wider sheet, the binding per atom of 12 clusters of four against free atoms moved by at most 0.09 eV (2%). Heaped less flat moved by at most 0.11 eV (10% of its mean size), but for one case whose new search missed the lowest heap, by 2.0 eV.", "doubts": ["Some of these results are doubtful; see the notes after them."], "energies_eV": {"binding per atom, against lone adatoms": {"r²SCAN+rVV10": 0.54, "PBEsol": 0.56, "rev-vdW-DF2": 0.37}, "binding of the last atom, against a lone adatom": {"r²SCAN+rVV10": 0.58, "PBEsol": 0.63, "rev-vdW-DF2": 0.37}, "energy per atom over the bulk metal": {"r²SCAN+rVV10": 0.92, "PBEsol": 0.9, "rev-vdW-DF2": 0.73}, "binding per atom, against free atoms": {"r²SCAN+rVV10": 0.9, "PBEsol": 0.82, "rev-vdW-DF2": 0.64}, "binding against two clusters, of 3 and 2 atoms": {"r²SCAN+rVV10": 1.28, "PBEsol": 1.37, "rev-vdW-DF2": 0.89}}, "agreement_on_the_sign": {"binding per atom, against lone adatoms": "all 3 methods agree"}, "forms_not_found": {"flat": "Of the flat structures that r²SCAN+rVV10 followed, 2 became heaped."}, "structures_in_r²SCAN+rVV10": {"surface_cell_ang": [[11.56, 0.0], [-1.57, 11.45]], "heaped": {"shape": "three-dimensional", "raised_atoms": 3, "distances_between_neighbours_ang": [2.84, 2.98, 3.07, 3.07, 3.09, 3.1, 3.17, 3.24], "each_atom's_nearest_in_the_slab_ang": ["N 2.17, N 2.24", "H 3.03, H 3.04, H 3.22", "H 2.93, H 3.05, H 3.26, H 3.34", "N 2.28, N 2.35, H 2.44, H 2.58", "H 3.85"], "heights_over_the_clean_slab's_highest_atom_but_H_ang": [0.93, 1.44, 1.46, -0.4, 2.69], "largest_move_of_a_slab_atom_but_H_ang": 0.24, "atoms'_Hirshfeld_moments_muB": [0.0, 0.0, 0.0, 0.0, 0.0], "moment_of_the_cell_muB": 0.0, "highest_filled_and_lowest_empty_level_on_the_mesh_from_the_vacuum_eV": [-3.78, -2.81], "binding_within_the_cluster_lifted_off_and_frozen_eV": 1.93, "binding_of_that_frozen_cluster_to_the_slab_eV": 2.55, "distance_to_its_periodic_image_ang": 7.2, "atoms_from_its_middle_ang": ["Mg 0.57 2.09 -0.30", "Mg -2.25 0.99 0.21", "Mg 1.96 -2.14 0.23", "Mg -0.19 -0.58 -1.62", "Mg -0.09 -0.36 1.47"], "nearest_slab_atoms_ang": ["N 2.53 2.40 -1.18", "N 0.30 4.12 -1.18", "N -1.16 0.38 -3.45", "N 1.00 -1.50 -3.42", "H -1.80 0.83 -2.79", "H 1.56 -2.07 -2.79", "H 2.94 3.25 -0.80", "H 3.16 1.64 -0.88", "H 0.96 4.75 -0.71", "H -0.63 4.47 -0.89", "H 4.11 -0.49 -0.88", "H -4.15 -1.23 -0.58", "H -1.83 -3.05 -0.65", "H -3.48 2.23 -2.48", "N 1.52 1.28 -3.62", "H 0.39 -4.84 -0.69", "Si -0.12 1.62 -4.11", "H 3.23 -3.59 -2.49", "Si 2.60 2.47 -2.94", "Si 2.08 -0.30 -4.11"]}}, "lone_adatom": {"binding_against_the_free_atom_eV": {"r²SCAN+rVV10": 0.36, "PBEsol": 0.26, "rev-vdW-DF2": 0.27}, "in_r²SCAN+rVV10": {"each_atom's_nearest_in_the_slab_ang": ["N 2.32, H 2.56"], "heights_over_the_clean_slab's_highest_atom_but_H_ang": [0.87], "largest_move_of_a_slab_atom_but_H_ang": 0.12, "bader_charge_e": 0.18, "atoms'_Hirshfeld_moments_muB": [0.0], "moment_of_the_cell_muB": 0.0, "highest_filled_and_lowest_empty_level_on_the_mesh_from_the_vacuum_eV": [-3.66, -1.42]}}, "free_atom's_unpaired_electrons": {"r²SCAN+rVV10": 0.0, "PBEsol": 0.0, "rev-vdW-DF2": 0.0, "HSE06+D3(BJ)": 0.0}, "bulk_metal_cohesive_energy_eV": {"r²SCAN+rVV10": 1.82, "PBEsol": 1.72, "rev-vdW-DF2": 1.37}, "clean_slab_in_r²SCAN+rVV10": {"band_edges_from_the_vacuum_on_a_2x2_mesh_through_Gamma_eV": [-4.8, -0.71]}, "other_runs": "Those of the lone adatom, the clean slab and the other references are in this pair's record of two atoms, and each smaller cluster's in its own.", "notes_on_the_results": {"doubts": ["Under the flat cluster of 4, a slab atom over 4.5 Å away moved by 0.8 Å, so its energy may include a change of the surface itself."]}, "run_times": ["relaxations with a learned potential, and not DFT, 5 runs (125 atoms): 2 to 28 s each on one shared H100.", "search for a cluster's structures on the learned potential PET-MAD-S v1.6.0 (125 atoms): 1,428 s on 8 vCPUs (AMD EPYC).", "search for a cluster's structures on the learned potential PET-OMat-S v1.0.0 (125 atoms): 1,263 s on 8 vCPUs (AMD EPYC).", "r²SCAN+rVV10 points of a first look at a cluster (first steps chosen on PET-MAD-S v1.6.0, corrected to them), in the DFT code, 4 runs (125 atoms): 22 to 26 s each on one H100.", "r²SCAN+rVV10 points of a first look at a cluster (first steps chosen on PET-OMat-S v1.0.0, corrected to them), in the DFT code, 6 runs (125 atoms): 20 to 30 s each on one H100.", "r²SCAN+rVV10 points of a first look at a cluster, in the DFT code, 4 runs (125 atoms): 11 to 12 s each on one H100.", "r²SCAN+rVV10 points that relax a cluster (first steps chosen on PET-MAD-S v1.6.0, corrected to them), in the DFT code, 2 runs (125 atoms): 24 to 94 s each on one H100.", "r²SCAN+rVV10 points that relax a cluster, in the DFT code, 3 runs (125 atoms): 9 to 12 s each on one H100.", "r²SCAN+rVV10 points that relax a cluster, with the search for lower states, in the DFT code (125 atoms): 24 s on one H100.", "r²SCAN+rVV10 points that relax a cluster, with the search for lower states (first steps chosen on PET-MAD-S v1.6.0, corrected to them), in the DFT code (125 atoms): 38 s on one H100.", "PBEsol points that relax a cluster, with the search for lower states (first steps chosen on PET-MAD-S v1.6.0, corrected to them), in the DFT code (125 atoms): 38 s on one H100.", "rev-vdW-DF2 points that relax a cluster, with the search for lower states (first steps chosen on PET-MAD-S v1.6.0, corrected to them), in the DFT code (125 atoms): 34 s on one H100.", "r²SCAN+rVV10 single points of a cluster lifted off its slab, with the search for lower states, in the DFT code (5 atoms): 17 s on one H100."]}